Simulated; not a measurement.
{"film": "amorphous In–Ga–Zn oxide (In:Ga:Zn = 3:2:1)", "defect": "an added O₂ molecule", "series": "O₂ molecules in amorphous In–Ga–Zn oxide (In:Ga:Zn = 3:2:1), from site to site", "method": "Plane-wave PAW DFT in our DFT code, at the one k-point (¼, ¼, ¼) and at the film's own fixed lattice. r²SCAN found the structures, with the middle of a smooth cutoff at 330 eV in the searches and then at 540 eV. HSE06, DD-PBE0 and HISS are single points at those structures, at 510 eV. DD-PBE0 has 1/ε∞ = 0.267 of exact exchange, by the film's calculated ε∞, and HISS is a double range-separated hybrid. An even number of electrons was relaxed without spin, and then tested for a lower magnetic state in r²SCAN, but not in the hybrids. \"HSE06, relaxed\" is no single point, but has each structure converged again in HSE06. At each charge DFT relaxed starting structures about the site. Where a first round of those gave a form of the wanted sort, with an even number of electrons, a learned potential proposed more. The lowest form of that sort was taken, which needn't be the lowest in the cell. Where hops were searched, it then settled, step by step, into any lower minimum that it reaches with its charge kept, either over less than 0.2 eV or, if that minimum is no hop away, by a way no higher than its lowest hop. The film wasn't annealed about it. The two added O stay bonded: as a molecule at 0, a superoxide at −1 and a peroxide at −2. Unlike other even forms, the molecule was relaxed with spin, as a triplet, and has to keep at least 1.4 of its spin of 2 on its own atoms. Two separate added O may lie lower, and so may the charge −4, as two oxide ions. The first starts lay within about 3.5 Å of the chosen O, and were followed wherever they relaxed to. No dispersion correction was added, which would lower a molecule's energy in the film. Its turning and rattling are treated as harmonic vibrations, which is crude in a wide void. A hop moves the defect by over 1.5 Å, or changes which anions are bonded to each other. It keeps its charge all the way, and in r²SCAN has a barrier back of at least 0.15 eV. Ways on which the charge leaves for a band weren't aimed at, and don't count. A hop may only cross the void that it's in, and leaving that can take several times as much, so the lowest doesn't show how mobile it is. It starts beside its cell's widest void, so the barriers to leaving that are probably higher than those between narrower places. Only the triplet's moves to other voids were aimed at, and at most sites only to those in which the molecule has at least 1.6 of its spin. That shuts out narrow voids, and any where it shares its spin with the film's O. A way counts if it keeps 1.4 at every minimum, though it may have less at a saddle. Splitting, or bonding to the film's O as a singlet, may be easier. A hop's barrier is r²SCAN's highest saddle over the start, with no zero-point energy or correction for images. Where it has several, those within 0.1 eV of that one were tested too, and some lower ones, as where its prefactor is large. Its rate adds the waiting time over any of them that lengthens the wait by a quarter or more in some method. An untested one may still be the slowest. A rate is along that one way, and counts no time in any minimum but the start. A hop's end may fall further. A single hop may be undone, so these aren't the activation energies of diffusion. Climbing-image nudged elastic bands (NEBs) ran towards the likeliest neighbouring minima. A saddle was sought at each hump, and any that converged was relaxed down both sides, until saddles, or NEBs with no hump, joined the two ends, or a few rounds had run. The lowest hops found are given, with each sort of end in turn. Rates are from harmonic transition-state theory with quantum modes and no thermal expansion, times Skodje and Truhlar's tunnelling factor for a parabolic barrier. A prefactor is one saddle's rate divided by exp(−barrier/kT), so it includes the zero-point energy, which the barrier leaves out. Every method's rate has r²SCAN's prefactor, in which any other mode within 15 cm⁻¹ of zero counts as 15. The modes are the whole cell's, at the lower cutoff. Structures and charges are r²SCAN's. A way that was still unjoined after a few rounds of NEBs was dropped, unless those put it under every joined hop, in which case more were run. In, Ga and Zn count as bonded to O, F or N within 2.65, 2.35 and 2.5 Å, and to Cl within 0.35 more. Two anions are bonded within 2.1 Å, or 2.3 with Cl. A metal's count of O leaves out an added O₂. Its bond to O is broken or made if it passes that length by 0.15 Å on both sides.", "film's_making": "The film is modelled by 8 cubic, periodic and stoichiometric cells of 174 atoms, with no surface and no hydrogen of their own. A learned potential cooled each from a melt, at 10 K/ps from 1,900 to 700 K, at no pressure. r²SCAN relaxed the cells to zero pressure, though a cube keeps a shear stress of about 1 GPa, and aged them: it put a vacancy (neutral, and +2) or a proton at each O, or a hydride beside each metal atom, relaxed, undid that and relaxed again, and kept any form that was over 0.04 eV lower with no O–O or metal–metal bond. A wider search can still find lower ones. A sputtered or ALD film isn't made so, and its structure may differ.", "known_errors": "At 14 sites of seven such defects in two compositions, r²SCAN's search was repeated with about twice the starts and paths. Two, of F and Cl in an O's place, found lower starts and hadn't ended. Of the others' 14 lowest barriers, eight stayed within 0.05 eV, and six fell, by 3 to 23%, so a lower hop is often missed. Converged again in cells four times as large, in r²SCAN at the lower cutoff, 13 barriers moved by 0.06 eV (root mean square; 4% of their mean), and one of them by about 20%. Another, which moves 26 atoms, didn't converge there. At the same structures, 94 r²SCAN barriers, none of them O₂'s, differed in VASP by 0.05 eV (root mean square; 4% of their mean), and the oxide ion's by 9%. Against the RPA at the same structures, 131 barriers of F, Cl, N₂ and the oxide ion differed by 8% in r²SCAN, 4% in HSE06, 5% in DD-PBE0 and 14% in HISS (root mean squares, over their mean of 1.3 eV). These defects' prefactors weren't tested, and nor was the harmonic approximation.", "lab_check": "We know of no measured barrier or rate that is surely this defect's, so these values are unchecked.", "cell": {"atoms": "In36 Ga24 Zn12 O102", "side_Å": 13.07, "film's_density_g/cm³": 6.15}, "site": "cell 7, site 144, an O that was chosen beside its cell's widest void", "charges": [{"charge": "0", "start": {"it_is": "a triplet O₂ molecule", "bonds": ["O–O at 1.224 Å"], "its_anions": [{"atom": "O", "its_metals_(and_how_many_O_each_has)": "In at 2.50 Å (4 O)", "Bader_charge_e": -0.12, "spin": 0.86}, {"atom": "O", "its_metals_(and_how_many_O_each_has)": "none", "Bader_charge_e": -0.04, "spin": 0.91}]}, "other_charges'_lowest_forms,_with_electrons_at_the_conduction_edge": {"−1": {"away_Å": 0.6, "over_this_start,_with_that_move_but_no_barrier_eV": {"r²SCAN": -0.91, "HSE06": -1.11, "DD-PBE0": -1.48, "HISS": -1.59}}, "−2": {"away_Å": 0.6, "over_this_start,_with_that_move_but_no_barrier_eV": {"r²SCAN": -1.16, "HSE06": -1.54, "DD-PBE0": -2.29, "HISS": -2.5}}}, "search": "12 relaxations at neighbouring places, 2 NEBs and 2 saddles, some of which may be the same", "hops": "None with a converged saddle, and its charge and spin kept all the way, was found within about 3.5 eV, which doesn't show that there is none.", "notes": ["r²SCAN's search found a way at about 0.40 eV on which its charge or spin doesn't stay in place, and which isn't counted.", "In r²SCAN, HSE06, DD-PBE0 and HISS, another charge's lowest form lies under this one, so it may sooner change its charge in a film that has free electrons. Doing so in place may take more."]}], "note_on_the_runs": "A run of rough relaxations has up to four, with the time of all and the steps of the longest.", "run_times": ["rough r²SCAN relaxations of a search, in our DFT code, 3 runs (176 atoms): 1,415 to 1,957 s each on 8 vCPUs (AMD EPYC 9755).", "rough r²SCAN bands, with their saddles and descents, in our DFT code, 2 runs (176 atoms): 1,198 to 10,189 s each on 8 vCPUs (AMD EPYC 9755, Intel Xeon)."]}